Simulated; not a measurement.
{"material": "Fm-3m VN(100) on P6₃/mmc MgMoN₂(10-12)", "family": "metals on semiconductors and insulators", "design": {"substrate": "MgMoN2", "film": "VN", "fit": 1}, "method": "One abrupt interface between two stoichiometric slabs in vacuum, at 0 K, with the film strained to the substrate. Indices are on the axes of each space group's standard setting. Each crystal was relaxed beforehand in r²SCAN+rVV10 in VASP. The learned potential PET-MAD ranked its faces and endings, and with D3 chose the arrangement, and but for magnetic metals and some other magnets set the film's thinning and inner displacements and each slab's far face, which DFT holds as they are. r²SCAN+rVV10 in our DFT code (PAW, 480 eV, dipole correction) relaxed up to 6 Å on each side of the interface, and the same atoms of each slab alone, for up to three pairs of endings. The values are those of the pair with the highest work of separation less the cost of its two cuts, which is the potential's less what the bare slabs gain in DFT. Band edges are those of the unstrained bulk crystals in HSE06, plus any spin–orbit shift from r²SCAN in VASP, lined up by the atoms' potentials in each slab's middle, and followed to the interface along any field there.", "check_against_measurements": {"summary": "The barriers were compared with published measurements on 249 pairs, whatever face was measured and with a pair's two barriers related by its measured gap, and were 0.45 eV off for electrons and 0.53 for holes (root mean square), with the largest misses on wide gaps. Their differences between two substrates under one metal beat predicting none, though for electrons only narrowly without the gaps of over 5 eV, but those between two metals on one substrate didn't: they were 0.44 eV off against 0.38, though 70% of those measured at 0.2 eV or more had the right sign. The works were compared with those of 62 pairs, mostly from liquid drops on ceramics or glass and then raised by 28% (the median by which the solid metals' calculated surface energies exceed their liquids' measured surface tensions), and were 0.76 J/m² too high on average, most of all on nitrides, SiC and diamond, and their differences were worse than predicting none (1.04 against 0.54 J/m²). The dipole is unchecked. Where two metals' barriers were calculated to differ by 0.65 eV or more, the measured difference was typically a third of that, so a ranking of metals is the calculation's, and may not hold in real contacts. The 25 electron barriers that were calculated at 0.6 eV or less, with 1.5 eV or more for holes, were 0.5 eV too low on average. About a fifth of the library was added after this comparison: most of its magnets, ordered alloys and semimetals, every crystal of over 24 atoms, and those with Pr, Nd or a noble gas. Eleven electron barriers with those metals, seven of them Cr's, were then 0.77 eV off, or 0.43 without Cr on BN, which was 2.2 eV too low. Three more were stopped unfinished.", "properties": {"electron barrier": {"bar": "missed, with an error in a change of substrate of 0.63 eV, against a bar of 0.40 and 1.31 for predicting no change", "least_change_taken_as_resolved": "0.65 eV"}, "hole barrier": {"bar": "missed, with an error in a change of substrate of 0.80 eV, against a bar of 0.40 and 1.71 for predicting no change", "least_change_taken_as_resolved": "0.8 eV"}}, "failed": {"a barrier's change between two metals on one substrate": "an error of 0.44 eV, against a bar of 0.40 and 0.38 for predicting no change", "work of separation": "an error in a change of 1.04 J/m², against a bar of 0.45 and 0.54 for predicting no change"}}, "known_limit": "Against measurements of liquid metals on crystals with a gap, this method's works of separation did worse than predicting no change. They are those of ideal, clean faces, and can be many times the measured ones, above all on diamond, SiC and nitrides.", "warnings": ["VN is taken to have no magnetic order, and so has no spin here, whether or not r²SCAN would give it a moment.", "Nothing tests how far the two crystals would react in time, or whether this interface could be grown. Other faces, endings or oxygen contents can give very different values."], "caution": "Some of these results are doubtful; see the notes after them.", "substrate": {"formula": "MgMoN2", "space_group": "P6_3/mmc", "lattice_lengths_A": [2.906, 2.906, 10.504], "face": "(10-12)", "cells_in_the_ending": 1, "outer_planes_before_relaxing": "N, MoN at 1.1 Å, Mg₂N at 1.4 Å, Mo at 1.7 Å", "on_the_relaxed_bare_face": "each element's outermost atom lies at a depth of 0.0 Å for N, 1.0 Å for Mo and 1.0 Å for Mg", "hse06_gap_eV": 1.28, "r2scan_rvv10_gap_without_spin_orbit_coupling_eV": 0.87, "spin_orbit_coupling_included": true, "bare_ionisation_energy_eV": 4.58, "bare_electron_affinity_eV": 3.3}, "film": {"formula": "VN", "space_group": "Fm-3m", "lattice_lengths_A": [4.099, 4.099, 4.099], "face": "(100)", "cells_in_the_ending": 1, "outer_planes_before_relaxing": "VN, VN at 2.0 Å", "on_the_relaxed_bare_face": "each element's outermost atom lies at a depth of 0.0 Å for N and 0.4 Å for V", "note": "The lattice lengths are the unstrained crystal's, and the bare levels the strained film's.", "bare_work_function_eV": 3.76}, "fit": "4 cells of VN(100) on 1 of MgMoN₂(10-12), with [011] along [1-210], in 33.9 Å² and 128 atoms; the film is strained by +0.5% and +0.3% in the plane and +0.0% along its normal", "values": {"electron_barrier_eV": 1.05, "hole_barrier_eV": 0.23, "work_of_separation_J_per_m2": 2.48, "shortest_distance_across_A": 2.0, "interface_dipole_eV": -0.6}, "standard_errors": {}, "definitions": {"electron_barrier_eV": "The substrate's conduction edge less the Fermi level.", "hole_barrier_eV": "The Fermi level less the substrate's valence edge.", "work_of_separation_J_per_m2": "The energy to part the interface into two relaxed slabs, with the film still strained.", "shortest_distance_across_A": "The shortest distance between an atom of the substrate and one of the film.", "interface_dipole_eV": "How far joining raises the film's levels against the substrate's, from where a common vacuum level puts them."}, "search": ["the learned potential PET-MAD, with D3's dispersion, relaxed 32 placings, and has a work of separation of 2.48 J/m² for this one", "MgMoN₂ ends, before relaxing and in one cell of its face, in N, MoN at 1.1 Å, Mg₂N at 1.4 Å, Mo at 1.7 Å", "VN ends, before relaxing and in one cell of its face, in VN, VN at 2.0 Å"], "other_endings": [], "bonding": "shortest distance across 2.00 Å (V–N, the film's atom first); contacts within 1.17 times their covalent radii and 0.7 Å of both atoms' shortest: V–N 11.8 per nm² at 2.00–2.26 Å, N–Mg 3.0 per nm² at 2.11 Å, N–Mo 5.9 per nm² at 2.13–2.39 Å, V–Mg 3.0 per nm² at 3.05 Å", "structure": {"cell_A": [[2.906, 0.0, 0.0], [0.0, 11.648, 0.0], [0.0, 0.0, 48.0]], "symbols": "N Mo N Mg Mg N Mo N N Mo N Mg Mg N Mo N N Mo N Mg Mg N Mo N N Mo N Mg Mg N Mo N N Mo N Mg Mg N Mo N N Mo N Mg Mg N Mo N N Mo N Mg Mg N Mo N N Mo N Mg Mg N Mo N N Mo N Mg Mg N Mo N N Mo N Mg Mg N Mo N V N V N V N V N V N V N V N V N V N V N V N V N V N V N V N V N V N V N V N V N V N V N V N V N", "substrate_atoms": 80, "positions_from_the_learned_potential_A": [[1.45, 8.85, 6.87], [1.46, 10.31, 7.86], [2.91, 0.19, 7.85], [1.45, 1.77, 8.02], [2.91, 7.7, 7.94], [0.0, 3.38, 8.21], [1.46, 4.8, 8.64], [0.0, 9.61, 9.19], [1.46, 6.78, 9.34], [0.0, 11.52, 10.08], [1.46, 1.38, 10.21], [0.0, 2.89, 10.38], [1.45, 8.72, 10.4], [1.46, 4.5, 10.57], [0.0, 6.05, 10.74], [1.45, 10.71, 11.36], [0.0, 7.92, 11.72], [1.45, 0.94, 12.28], [0.0, 2.47, 12.47], [1.45, 4.03, 12.65], [0.0, 9.86, 12.65], [0.0, 5.6, 12.83], [1.45, 7.13, 13.03], [0.0, 0.14, 13.58], [1.45, 9.02, 13.98], [0.0, 2.03, 14.54], [1.45, 3.56, 14.74], [0.0, 5.12, 14.92], [1.45, 10.95, 14.92], [1.45, 6.69, 15.1], [0.0, 8.22, 15.3], [1.45, 1.23, 15.85], [-0.0, 10.11, 16.25], [1.45, 3.12, 16.81], [0.0, 4.64, 17.01], [1.45, 6.21, 17.19], [0.0, 0.39, 17.19], [-0.0, 7.78, 17.37], [1.45, 9.3, 17.57], [0.0, 2.31, 18.12], [1.45, 11.19, 18.52], [-0.0, 4.2, 19.08], [1.45, 5.73, 19.28], [0.0, 7.3, 19.46], [1.45, 1.47, 19.46], [1.45, 8.86, 19.64], [0.0, 10.39, 19.84], [1.45, 3.4, 20.39], [2.91, 0.63, 20.79], [1.45, 5.29, 21.35], [0.0, 6.82, 21.55], [1.45, 8.39, 21.73], [0.0, 2.56, 21.73], [2.91, 9.95, 21.91], [1.45, 11.48, 22.11], [0.0, 4.49, 22.66], [1.45, 1.72, 23.06], [2.91, 6.38, 23.62], [1.45, 7.91, 23.82], [0.0, 9.47, 24.0], [1.45, 3.65, 24.0], [1.45, 11.02, 24.17], [2.91, 0.89, 24.36], [1.45, 5.59, 24.93], [2.91, 2.77, 25.29], [1.45, 7.51, 25.89], [2.91, 9.02, 26.14], [1.45, 10.54, 26.31], [0.0, 4.73, 26.22], [2.9, 0.44, 26.43], [1.45, 1.94, 26.58], [2.9, 6.73, 27.16], [1.45, 3.81, 27.45], [2.91, 8.57, 28.22], [1.45, 10.08, 28.49], [2.9, 11.64, 28.55], [1.45, 5.93, 28.39], [1.45, 1.54, 28.7], [2.91, 3.04, 28.76], [2.9, 4.88, 29.38], [0.01, 11.57, 40.88], [1.47, 10.11, 41.13], [1.46, 1.37, 39.08], [0.01, 11.56, 38.98], [0.01, 11.57, 36.94], [1.46, 1.37, 36.94], [1.45, 1.61, 34.99], [0.0, 0.09, 34.88], [2.9, 0.09, 32.68], [1.46, 1.47, 32.91], [1.45, 1.35, 30.9], [2.91, 11.57, 30.69], [0.01, 8.66, 40.88], [1.47, 7.2, 41.13], [1.46, 10.11, 39.08], [0.01, 8.65, 38.98], [0.01, 8.65, 36.94], [1.46, 10.11, 36.94], [1.44, 10.33, 35.0], [2.91, 8.89, 34.84], [0.0, 8.82, 32.69], [1.45, 10.27, 32.79], [1.45, 10.06, 30.64], [0.0, 8.7, 30.56], [0.01, 5.74, 40.88], [1.47, 4.29, 41.13], [1.46, 7.2, 39.08], [0.01, 5.74, 38.98], [0.01, 5.74, 36.94], [1.46, 7.2, 36.94], [1.45, 7.55, 35.03], [0.0, 5.97, 35.01], [0.01, 5.75, 33.08], [1.46, 7.36, 32.99], [1.45, 7.44, 31.03], [2.91, 6.04, 31.21], [0.01, 2.83, 40.88], [1.47, 1.38, 41.13], [1.46, 4.28, 39.08], [0.01, 2.83, 38.98], [0.01, 2.83, 36.94], [1.46, 4.29, 36.94], [1.46, 4.51, 34.93], [0.0, 3.02, 34.9], [0.0, 2.87, 32.81], [1.46, 4.35, 32.84], [1.45, 4.6, 30.73], [0.0, 2.86, 30.86]], "relaxed_positions_A": [[1.45, 8.85, 6.87], [1.46, 10.31, 7.86], [2.91, 0.19, 7.85], [1.45, 1.77, 8.02], [2.91, 7.7, 7.94], [0.0, 3.38, 8.21], [1.46, 4.8, 8.64], [0.0, 9.61, 9.19], [1.46, 6.78, 9.34], [0.0, 11.52, 10.08], [1.46, 1.38, 10.21], [0.0, 2.89, 10.38], [1.45, 8.72, 10.4], [1.46, 4.5, 10.57], [0.0, 6.05, 10.74], [1.45, 10.71, 11.36], [0.0, 7.92, 11.72], [1.45, 0.94, 12.28], [0.0, 2.47, 12.47], [1.45, 4.03, 12.65], [0.0, 9.86, 12.65], [0.0, 5.6, 12.83], [1.45, 7.13, 13.03], [0.0, 0.14, 13.58], [1.45, 9.02, 13.98], [0.0, 2.03, 14.54], [1.45, 3.56, 14.74], [0.0, 5.12, 14.92], [1.45, 10.95, 14.92], [1.45, 6.69, 15.1], [0.0, 8.22, 15.3], [1.45, 1.23, 15.85], [0.0, 10.11, 16.25], [1.45, 3.12, 16.81], [0.0, 4.64, 17.01], [1.45, 6.21, 17.19], [0.0, 0.39, 17.19], [0.0, 7.78, 17.37], [1.45, 9.3, 17.57], [0.0, 2.31, 18.12], [1.45, 11.19, 18.52], [0.0, 4.2, 19.08], [1.45, 5.73, 19.28], [0.0, 7.3, 19.46], [1.45, 1.47, 19.46], [1.45, 8.86, 19.64], [0.0, 10.39, 19.84], [1.45, 3.4, 20.39], [2.91, 0.63, 20.79], [1.45, 5.29, 21.35], [0.0, 6.82, 21.55], [1.45, 8.39, 21.73], [0.0, 2.56, 21.73], [2.91, 9.95, 21.91], [1.45, 11.48, 22.11], [0.0, 4.49, 22.66], [1.45, 1.72, 23.06], [2.91, 6.38, 23.62], [1.45, 7.91, 23.82], [0.0, 9.47, 24.0], [1.45, 3.65, 24.0], [1.45, 11.03, 24.17], [2.91, 0.9, 24.36], [1.45, 5.6, 24.93], [2.91, 2.77, 25.3], [1.45, 7.5, 25.91], [2.91, 9.02, 26.16], [1.45, 10.56, 26.32], [0.0, 4.73, 26.23], [2.91, 0.45, 26.44], [1.45, 1.96, 26.6], [2.91, 6.72, 27.19], [1.45, 3.84, 27.47], [2.91, 8.58, 28.22], [1.45, 10.09, 28.51], [2.91, 11.66, 28.59], [1.45, 5.91, 28.4], [1.45, 1.57, 28.74], [2.91, 3.07, 28.79], [2.91, 4.9, 29.42], [0.01, 11.72, 40.98], [1.46, 10.27, 41.22], [1.46, 1.53, 39.18], [0.01, 11.72, 39.07], [0.01, 11.72, 37.04], [1.46, 1.53, 37.04], [1.46, 1.38, 35.04], [0.0, 0.02, 34.93], [2.92, 0.11, 32.7], [1.46, 1.54, 32.98], [1.45, 1.32, 30.98], [2.9, 11.6, 30.7], [0.01, 8.81, 40.98], [1.46, 7.36, 41.22], [1.46, 10.26, 39.18], [0.01, 8.81, 39.07], [0.01, 8.81, 37.04], [1.46, 10.27, 37.04], [1.45, 10.26, 35.08], [2.91, 8.85, 34.93], [0.01, 8.81, 32.7], [1.46, 10.26, 32.85], [1.44, 10.14, 30.77], [-0.0, 8.75, 30.61], [0.01, 5.9, 40.98], [1.46, 4.44, 41.22], [1.46, 7.35, 39.18], [0.01, 5.9, 39.07], [0.01, 5.9, 37.04], [1.46, 7.35, 37.04], [1.46, 7.47, 35.06], [0.01, 5.9, 35.1], [0.01, 5.78, 33.12], [1.46, 7.36, 33.04], [1.45, 7.45, 31.03], [2.91, 6.03, 31.26], [0.01, 2.99, 40.98], [1.46, 1.53, 41.22], [1.46, 4.44, 39.18], [0.01, 2.98, 39.07], [0.01, 2.99, 37.04], [1.46, 4.44, 37.04], [1.46, 4.43, 34.97], [0.01, 2.94, 35.04], [0.0, 3.07, 33.07], [1.46, 4.41, 32.88], [1.46, 4.56, 30.74], [0.0, 2.91, 30.92]], "largest_force_eV_per_A": 0.076}, "notes_on_the_results": {"warnings": ["Alone, the slab of MgMoN₂ has states deep in its gap, as a face that isn't fully reconstructed does. Its bare levels, the dipole and the work may therefore be far from a real surface's, and so may the line-up where the crystals hardly bond."]}, "run_times": ["structure search with the learned potential PET-MAD and D3 (128 atoms): 159 s on 16 vCPUs (Intel Xeon).", "r²SCAN+rVV10 potentials and edges of a bulk crystal in our DFT code (8 atoms): 4 s on 16 vCPUs (AMD EPYC).", "HSE06 band edges of a bulk crystal in our DFT code (8 atoms): 5 s on 16 vCPUs (AMD EPYC).", "r²SCAN+rVV10 relaxation of a slab in our DFT code, 3 runs (48 to 128 atoms): 149 to 602 s each on 16 vCPUs (Intel Xeon).", "r²SCAN+rVV10 single point of a slab in our DFT code, 3 runs (48 to 128 atoms): 85 to 441 s each on 16 vCPUs (Intel Xeon)."]}